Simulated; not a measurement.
{"material": "F-43m ZnS(100) on P4₂/nmc ZrO₂(100)", "family": "junctions of semiconductors and insulators", "design": {"substrate": "ZrO2 P4_2/nmc", "film": "ZnS", "fit": 1}, "method": "One abrupt interface between two stoichiometric slabs in vacuum, at 0 K, with the film strained to the substrate. Indices are on the axes of each space group's standard setting. Each crystal was relaxed beforehand in r²SCAN+rVV10 in VASP. The learned potential PET-MAD ranked its faces and endings, and with D3 chose the arrangement, and but for magnetic metals and some other magnets set the film's thinning and inner displacements and each slab's far face, which DFT holds as they are. r²SCAN+rVV10 in our DFT code (PAW, 480 eV, dipole correction) relaxed up to 6 Å on each side of the interface, and the same atoms of each slab alone, for up to three pairs of endings. The values are those of the pair with the highest work of separation less the cost of its two cuts, which is the potential's less what the bare slabs gain in DFT. Band edges are those of the unstrained bulk crystals in HSE06, plus any spin–orbit shift from r²SCAN in VASP, lined up by the atoms' potentials in each slab's middle, and followed to the interface along any field there.", "check_against_measurements": {"summary": "The valence offsets were compared with published measurements on 103 pairs, whatever face was measured, and the conduction offsets on 40, many of them derived from measured gaps. They were 0.91 and 0.93 eV off (root mean square). Half of the valence offsets were within 0.38 eV, but 19 missed by over 1 eV, and the worst by 3.9 eV. Sorted afterwards, those with a face that is said to be made neutral by a partly filled plane, or with a warning of a field, did no better than predicting no change, and those with a gap of over 6 eV were about 1.2 eV off. The work and the dipole are unchecked. About a fifth of the library was added after this comparison: most of its magnets, ordered alloys and semimetals, every crystal of over 24 atoms, and those with Pr, Nd or a noble gas.", "properties": {"valence offset": {"bar": "missed, with a mean error in a change of 0.92 eV, against a bar of 0.35 and 1.76 for predicting no change", "least_change_taken_as_resolved": "0.95 eV"}, "conduction offset": {"bar": "missed, with a mean error in a change of 0.70 eV, against a bar of 0.35 and 1.42 for predicting no change", "least_change_taken_as_resolved": "0.95 eV"}}}, "known_limit": "Our DFT code often warns that a k-mesh, which is shifted off Γ, lacks the crystal's symmetry. For 107 bulk crystals with that warning, the HSE06 gaps were within 0.1 eV of VASP's. Its effect on the slabs is untested.", "warnings": ["Nothing tests how far the two crystals would react in time, or whether this interface could be grown. Other faces, endings or oxygen contents can give very different values."], "caution": "Some of these results are doubtful; see the notes after them.", "substrate": {"formula": "ZrO2", "space_group": "P4_2/nmc", "lattice_lengths_A": [3.596, 3.596, 5.201], "face": "(100)", "cells_in_the_ending": 1, "outer_planes_before_relaxing": "ZrO₂, ZrO₂ at 1.8 Å", "on_the_relaxed_bare_face": "each element's outermost atom lies at a depth of 0.0 Å for O and 0.3 Å for Zr", "hse06_gap_eV": 5.69, "r2scan_rvv10_gap_without_spin_orbit_coupling_eV": 4.58, "spin_orbit_coupling_included": true, "bare_ionisation_energy_eV": 7.11, "bare_electron_affinity_eV": 1.42}, "film": {"formula": "ZnS", "space_group": "F-43m", "lattice_lengths_A": [5.37, 5.37, 5.37], "face": "(100)", "cells_in_the_ending": 2, "outer_planes_before_relaxing": "Zn, S₂ at 1.3 Å, Zn₂ at 2.7 Å", "on_the_relaxed_bare_face": "each element's outermost atom lies at a depth of 0.0 Å for Zn and 0.2 Å for S", "note": "The lattice lengths are the unstrained crystal's, and the bare levels the strained film's.", "hse06_gap_eV": 3.4, "r2scan_rvv10_gap_without_spin_orbit_coupling_eV": 2.7, "spin_orbit_coupling_included": true, "bare_ionisation_energy_eV": 6.26, "bare_electron_affinity_eV": 2.86}, "fit": "4 cells of ZnS(100) on 3 of ZrO₂(100), with [010] along [001], in 56.1 Å² and 155 atoms; the film is strained by +0.4% and −3.1% in the plane and +1.7% along its normal", "values": {"valence_offset_eV": 2.15, "conduction_offset_eV": -0.14, "work_of_separation_J_per_m2": 1.21, "shortest_distance_across_A": 1.94, "interface_dipole_eV": 1.3, "alignment": "between types I and II, as the two conduction edges are nearly level"}, "standard_errors": {}, "definitions": {"valence_offset_eV": "The film's valence edge less the substrate's.", "conduction_offset_eV": "The film's conduction edge less the substrate's.", "work_of_separation_J_per_m2": "The energy to part the interface into two relaxed slabs, with the film still strained.", "shortest_distance_across_A": "The shortest distance between an atom of the substrate and one of the film.", "interface_dipole_eV": "How far joining raises the film's levels against the substrate's, from where a common vacuum level puts them."}, "search": ["the learned potential PET-MAD, with D3's dispersion, relaxed 32 placings of 2 pairs of endings, and has a work of separation of 1.27 J/m² for this one", "ZrO₂ ends, before relaxing and in one cell of its face, in ZrO₂, ZrO₂ at 1.8 Å", "ZnS(100) is made neutral by a partly filled outer plane, and ends, before relaxing and in 2 cells of its face, in Zn, S₂ at 1.3 Å, Zn₂ at 2.7 Å"], "other_endings": ["in the same DFT with ZnS ending in S, Zn₂ at 1.3 Å, S₂ at 2.7 Å, which ranks 1.20 J/m² behind: valence offset −1.59 eV, conduction offset −3.87 eV, dipole −0.60 eV and work of separation 0.30 J/m², with a bare ionisation energy of 8.10 eV for ZnS and S–O nearest across (its joined cell's furthest atom, of O, moved 0.67 Å)"], "bonding": "shortest distance across 1.94 Å (Zn–O, the film's atom first); contacts within 1.17 times their covalent radii and 0.7 Å of both atoms' shortest: Zn–O 5.3 per nm² at 1.94–2.07 Å, S–Zr 7.1 per nm² at 2.84–3.13 Å", "structure": {"cell_A": [[0.0, 5.201, 0.0], [-10.788, 0.0, 0.0], [0.0, 0.0, 50.4]], "symbols": "Zr O O Zr O O Zr O O Zr O O Zr O O Zr O O Zr O O Zr O O Zr O O Zr O O Zr O O Zr O O Zr O O Zr O O Zr O O Zr O O Zr O O Zr O O Zr O O Zr O O Zr O O Zr O O Zr O O Zr O O Zr O O Zr O O Zr O O Zr O O Zr O O Zr O O Zr O O Zr O O Zr O O Zn S S Zn Zn S S Zn Zn S S Zn Zn S S Zn Zn S S Zn Zn S S Zn Zn S S Zn Zn S S Zn Zn S S Zn Zn S S Zn Zn S S Zn Zn S S Zn Zn S S Zn Zn S S Zn", "substrate_atoms": 99, "positions_from_the_learned_potential_A": [[-7.19, 2.11, 6.91], [-5.39, 0.98, 6.57], [-5.39, 3.43, 6.62], [-5.39, 4.76, 8.17], [-7.19, 0.75, 8.43], [-7.19, 3.39, 8.46], [-7.19, 2.55, 10.4], [-5.39, 1.6, 10.39], [-5.4, 4.19, 10.24], [-5.39, 0.0, 12.08], [-7.19, 1.04, 12.08], [-7.19, 3.64, 12.08], [-7.19, 2.6, 13.88], [-5.39, 1.56, 13.88], [-5.39, 4.16, 13.88], [-5.39, 0.0, 15.68], [-7.19, 1.04, 15.68], [-7.19, 3.64, 15.68], [-7.19, 2.6, 17.47], [-5.39, 1.56, 17.47], [-5.39, 4.16, 17.47], [-5.39, 0.0, 19.27], [-7.19, 1.04, 19.27], [-7.19, 3.64, 19.27], [-7.23, 2.57, 21.03], [-5.38, 1.59, 21.09], [-5.32, 4.19, 21.1], [-5.45, 5.16, 22.94], [-7.24, 1.02, 22.77], [-7.14, 3.65, 22.87], [-7.38, 2.55, 24.52], [-5.58, 1.45, 24.58], [-5.28, 4.01, 24.75], [-3.6, 2.11, 6.91], [-1.8, 0.98, 6.57], [-1.8, 3.43, 6.62], [-1.8, 4.76, 8.17], [-3.59, 0.75, 8.43], [-3.6, 3.39, 8.46], [-3.59, 2.55, 10.4], [-1.8, 1.6, 10.39], [-1.8, 4.19, 10.24], [-1.8, 0.0, 12.08], [-3.6, 1.04, 12.08], [-3.6, 3.64, 12.08], [-3.6, 2.6, 13.88], [-1.8, 1.56, 13.88], [-1.8, 4.16, 13.88], [-1.8, 0.0, 15.68], [-3.6, 1.04, 15.68], [-3.6, 3.64, 15.68], [-3.6, 2.6, 17.47], [-1.8, 1.56, 17.47], [-1.8, 4.16, 17.47], [-1.8, 0.0, 19.27], [-3.6, 1.04, 19.27], [-3.6, 3.64, 19.27], [-3.6, 2.62, 21.05], [-1.82, 1.55, 21.1], [-1.87, 4.17, 21.07], [-1.81, 5.12, 22.94], [-3.64, 0.98, 23.01], [-3.49, 3.56, 22.97], [-3.77, 2.44, 24.64], [-1.9, 1.56, 24.8], [-1.32, 4.15, 24.66], [-0.0, 2.11, 6.91], [-8.99, 0.98, 6.57], [-8.99, 3.43, 6.62], [-8.99, 4.76, 8.17], [-10.79, 0.75, 8.43], [-0.0, 3.39, 8.46], [-10.78, 2.55, 10.4], [-8.99, 1.6, 10.39], [-8.99, 4.19, 10.24], [-8.99, 0.0, 12.08], [0.0, 1.04, 12.08], [0.0, 3.64, 12.08], [0.0, 2.6, 13.88], [-8.99, 1.56, 13.88], [-8.99, 4.16, 13.88], [-8.99, 0.0, 15.68], [0.0, 1.04, 15.68], [0.0, 3.64, 15.68], [0.0, 2.6, 17.47], [-8.99, 1.56, 17.47], [-8.99, 4.16, 17.47], [-8.99, 0.0, 19.27], [0.0, 1.04, 19.27], [0.0, 3.64, 19.27], [-0.03, 2.56, 20.99], [-9.03, 1.57, 21.03], [-8.9, 4.18, 21.06], [-9.04, 5.11, 22.95], [-0.04, 1.05, 22.93], [-10.78, 3.64, 22.7], [-10.75, 2.53, 24.46], [-8.94, 1.36, 24.58], [-9.1, 3.87, 24.56], [-3.66, 0.01, 43.83], [-2.16, 3.74, 43.62], [-10.56, 1.48, 43.62], [-3.66, 2.61, 42.19], [-0.96, 0.01, 42.22], [-2.32, 1.29, 40.83], [-10.39, 3.92, 40.83], [-3.66, 0.01, 39.45], [-0.96, 2.61, 39.47], [-2.31, 3.91, 38.1], [-10.4, 1.31, 38.1], [-9.05, 2.61, 36.74], [-0.96, 0.01, 36.74], [-2.31, 1.31, 35.37], [-10.4, 3.91, 35.37], [-3.66, 0.01, 34.01], [-0.96, 2.61, 34.01], [-2.31, 3.91, 32.64], [-10.4, 1.31, 32.64], [-9.06, 2.61, 31.21], [-0.91, 5.17, 31.28], [-2.26, 1.32, 30.01], [-10.38, 3.94, 29.81], [-9.06, 0.01, 28.31], [-1.06, 2.65, 28.54], [-2.61, 3.81, 27.27], [-10.5, 1.44, 27.1], [-1.36, 0.15, 26.23], [-9.05, 0.01, 43.83], [-7.55, 3.74, 43.62], [-5.16, 1.48, 43.62], [-9.05, 2.61, 42.19], [-6.35, 0.01, 42.22], [-7.71, 1.29, 40.83], [-5.0, 3.92, 40.83], [-9.05, 0.01, 39.45], [-6.35, 2.61, 39.47], [-7.71, 3.91, 38.1], [-5.01, 1.31, 38.1], [-3.66, 2.61, 36.74], [-6.36, 0.01, 36.74], [-7.71, 1.31, 35.37], [-5.01, 3.91, 35.37], [-9.05, 0.01, 34.01], [-6.36, 2.61, 34.01], [-7.71, 3.91, 32.64], [-5.01, 1.31, 32.64], [-3.66, 2.6, 31.31], [-6.41, 0.05, 31.28], [-7.74, 1.26, 29.82], [-5.05, 3.91, 30.02], [-3.64, 5.2, 28.75], [-6.3, 2.59, 28.6], [-7.56, 3.78, 27.07], [-4.73, 1.44, 27.33], [-5.8, 5.01, 26.33]], "relaxed_positions_A": [[-7.19, 2.11, 6.91], [-5.39, 0.98, 6.57], [-5.39, 3.43, 6.62], [-5.39, 4.76, 8.17], [-7.19, 0.75, 8.43], [-7.19, 3.39, 8.46], [-7.19, 2.55, 10.4], [-5.39, 1.6, 10.39], [-5.4, 4.19, 10.24], [-5.39, 0.0, 12.08], [-7.19, 1.04, 12.08], [-7.19, 3.64, 12.08], [-7.19, 2.6, 13.88], [-5.39, 1.56, 13.88], [-5.39, 4.16, 13.88], [-5.39, 0.0, 15.68], [-7.19, 1.04, 15.68], [-7.19, 3.64, 15.68], [-7.19, 2.6, 17.47], [-5.39, 1.56, 17.47], [-5.39, 4.16, 17.47], [-5.39, 0.0, 19.27], [-7.19, 1.04, 19.27], [-7.19, 3.64, 19.27], [-7.22, 2.57, 21.04], [-5.38, 1.59, 21.08], [-5.32, 4.19, 21.1], [-5.44, 5.17, 22.95], [-7.23, 1.03, 22.76], [-7.14, 3.66, 22.87], [-7.37, 2.56, 24.53], [-5.57, 1.45, 24.57], [-5.31, 4.01, 24.78], [-3.6, 2.11, 6.91], [-1.8, 0.98, 6.57], [-1.8, 3.43, 6.62], [-1.8, 4.76, 8.17], [-3.59, 0.75, 8.43], [-3.6, 3.39, 8.46], [-3.59, 2.55, 10.4], [-1.8, 1.6, 10.39], [-1.8, 4.19, 10.24], [-1.8, 0.0, 12.08], [-3.6, 1.04, 12.08], [-3.6, 3.64, 12.08], [-3.6, 2.6, 13.88], [-1.8, 1.56, 13.88], [-1.8, 4.16, 13.88], [-1.8, 0.0, 15.68], [-3.6, 1.04, 15.68], [-3.6, 3.64, 15.68], [-3.6, 2.6, 17.47], [-1.8, 1.56, 17.47], [-1.8, 4.16, 17.47], [-1.8, 0.0, 19.27], [-3.6, 1.04, 19.27], [-3.6, 3.64, 19.27], [-3.6, 2.62, 21.07], [-1.82, 1.55, 21.08], [-1.87, 4.18, 21.07], [-1.81, 5.12, 22.95], [-3.62, 1.0, 22.99], [-3.51, 3.59, 22.99], [-3.78, 2.45, 24.67], [-1.9, 1.56, 24.81], [-1.31, 4.16, 24.67], [-0.0, 2.11, 6.91], [-8.99, 0.98, 6.57], [-8.99, 3.43, 6.62], [-8.99, 4.76, 8.17], [-10.79, 0.75, 8.43], [-0.0, 3.39, 8.46], [-10.78, 2.55, 10.4], [-8.99, 1.6, 10.39], [-8.99, 4.19, 10.24], [-8.99, 0.0, 12.08], [0.0, 1.04, 12.08], [0.0, 3.64, 12.08], [0.0, 2.6, 13.88], [-8.99, 1.56, 13.88], [-8.99, 4.16, 13.88], [-8.99, 0.0, 15.68], [0.0, 1.04, 15.68], [0.0, 3.64, 15.68], [0.0, 2.6, 17.47], [-8.99, 1.56, 17.47], [-8.99, 4.16, 17.47], [-8.99, 0.0, 19.27], [0.0, 1.04, 19.27], [0.0, 3.64, 19.27], [-0.02, 2.56, 21.0], [-9.02, 1.57, 21.02], [-8.91, 4.17, 21.06], [-9.03, 5.12, 22.95], [-0.04, 1.06, 22.92], [-10.78, 3.65, 22.71], [-10.75, 2.53, 24.47], [-8.94, 1.36, 24.57], [-9.09, 3.88, 24.56], [-3.67, 0.01, 43.84], [-2.17, 3.75, 43.63], [-10.57, 1.48, 43.63], [-3.67, 2.61, 42.2], [-0.97, 0.01, 42.23], [-2.33, 1.3, 40.84], [-10.41, 3.93, 40.84], [-3.67, 0.01, 39.46], [-0.97, 2.61, 39.48], [-2.32, 3.91, 38.12], [-10.42, 1.31, 38.12], [-9.07, 2.61, 36.75], [-0.98, 0.01, 36.75], [-2.32, 1.31, 35.38], [-10.42, 3.91, 35.38], [-3.67, 0.01, 34.02], [-0.98, 2.61, 34.02], [-2.32, 3.91, 32.65], [-10.42, 1.31, 32.65], [-9.08, 2.61, 31.23], [-0.92, 5.17, 31.29], [-2.27, 1.32, 30.01], [-10.4, 3.93, 29.82], [-9.08, 0.01, 28.34], [-1.07, 2.64, 28.53], [-2.64, 3.81, 27.25], [-10.5, 1.43, 27.1], [-1.38, 0.16, 26.24], [-9.07, 0.01, 43.84], [-7.56, 3.75, 43.63], [-5.18, 1.48, 43.63], [-9.06, 2.61, 42.2], [-6.37, 0.01, 42.23], [-7.72, 1.3, 40.84], [-5.01, 3.93, 40.84], [-9.07, 0.01, 39.46], [-6.37, 2.61, 39.48], [-7.72, 3.91, 38.12], [-5.02, 1.31, 38.12], [-3.67, 2.61, 36.75], [-6.37, 0.01, 36.75], [-7.72, 1.31, 35.38], [-5.02, 3.91, 35.38], [-9.07, 0.01, 34.02], [-6.37, 2.61, 34.02], [-7.72, 3.91, 32.65], [-5.02, 1.31, 32.65], [-3.67, 2.61, 31.32], [-6.42, 0.05, 31.3], [-7.75, 1.27, 29.84], [-5.06, 3.91, 30.02], [-3.65, 5.2, 28.76], [-6.31, 2.59, 28.61], [-7.6, 3.77, 27.08], [-4.74, 1.45, 27.32], [-5.83, 4.99, 26.37]], "largest_force_eV_per_A": 0.03}, "notes_on_the_results": {"warnings": ["ZnS's bare levels, and so the dipole, are those of its partly filled plane, and may be far from a real surface's. So may the line-up, where the crystals hardly bond."]}, "run_times": ["structure search with the learned potential PET-MAD and D3 (155 atoms): 435 s on 16 vCPUs (AMD EPYC).", "r²SCAN+rVV10 potentials and edges of a bulk crystal in our DFT code, 2 runs (2 to 6 atoms): 4 s each on 16 vCPUs (AMD EPYC).", "HSE06 band edges of a bulk crystal in our DFT code, 2 runs (2 to 6 atoms): 6 to 9 s each on 16 vCPUs (AMD EPYC, Intel Xeon).", "r²SCAN+rVV10 relaxation of a slab in our DFT code, 5 runs (56 to 155 atoms): 25 to 527 s each on 16 vCPUs (AMD EPYC, Intel Xeon).", "r²SCAN+rVV10 single point of a slab in our DFT code, 5 runs (56 to 155 atoms): 17 to 102 s each on 16 vCPUs (AMD EPYC, Intel Xeon)."]}